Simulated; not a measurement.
{"series": "Wet etching by F⁻, with 3 further water molecules: SiOH with three bridges to a siloxane cage", "what_changes": "the cage", "about": "These values are gathered from the members' own records, and the series may have further members that aren't given here. A pair of members is compared in the methods that have both. The methods disagree on it if two put it in opposite orders, each by more than any stated margin, and it's otherwise too close to tell if one is within that margin. Signs are counted likewise. A percentage is null where the mean size is within the margin. Agreement between methods doesn't show that they're right.", "quantities": [{"quantity": "the free-energy barrier at 25 °C, in kJ/mol, as the largest rise from the separate reactants, their complex or an intermediate", "methods_and_checks": ["Each cluster is a free molecule, whose name gives the bond that breaks after a dash, or as atoms 1 and 2 of its SMILES, and one step's rate isn't a film's etch rate. The functionals' values are def2-TZVPD single points by PySCF 2.15.1, in SMD water unless another continuum is named, on B3LYP-D4's structures, which a learned potential proposed, and with B3LYP-D4's vibrations. Any CCSD(T) is Psi4 1.11's DLPNO, with MP2's correction to the basis limit and ωB97M-V's solvation. The separate reactants are the cluster alone, and the etchant with its waters, each at 1 mol/L but for water, which is pure. Every method's barrier is along the path whose top is the lowest found by ωB97M-V, though it may start from a minimum beside that path, and every method's highest free energy is on that same path, which needn't be the lowest by the other methods. These calculations missed their check against measurements. ωB97M-V's barriers are 13 kJ/mol (17%) off on average for molecules in water, and order 49 of 53 clearly different pairs rightly, but its differences are about as far off as the measured ones are large. Against films' etch rates it's 27 kJ/mol (30%) off for Si, Ge and their compounds, and 44 (54%) too low for metals' oxides. It orders only 24 of 35 clear pairs of films rightly, and wrongly makes nitride faster than silica in dilute HF, and Ge slower than Si in H₂O₂."], "members": [{"member": "Si(OH)–O at a corner of the cage Si₄O₆, whose other corners bear H", "note": "Associative.", "ωB97M-V": 31.3, "PBE0-D3(BJ)": 38.1, "r²SCAN-D4": 27.8, "LC-ωPBE-D3(BJ)": 39.9, "ωB97M-V in C-PCM": 30.0}, {"member": "Si(OH)–O at a corner of the prism Si₆O₉, on the edge between its two triangles, whose other corners bear H", "note": "Associative.", "ωB97M-V": 59.0, "PBE0-D3(BJ)": 63.4, "r²SCAN-D4": 51.1, "LC-ωPBE-D3(BJ)": 71.7, "ωB97M-V in C-PCM": 52.6}, {"member": "Si(OH)–O at a bridgehead of the cage Si(OSiH₂O)₃SiH", "note": "Associative.", "ωB97M-V": 55.8, "PBE0-D3(BJ)": 59.4, "r²SCAN-D4": 47.4, "LC-ωPBE-D3(BJ)": 67.6, "ωB97M-V in C-PCM": 49.1}, {"member": "Si(OH)–O at a corner of the cube Si₈O₁₂, whose other corners bear H", "note": "Associative.", "ωB97M-V": 61.9, "PBE0-D3(BJ)": 67.7, "r²SCAN-D4": 55.4, "LC-ωPBE-D3(BJ)": 73.2, "ωB97M-V in C-PCM": 58.1}], "agreement": {"margin": 4.0, "all methods": {"on_each_member's_sign": {"agree": 4, "disagree": 0}, "on_each_pair's_order": {"agree": 4, "disagree": 0, "too_close_to_tell": 2}}, "PBE0-D3(BJ) against ωB97M-V": {"on_each_member's_sign": {"agree": 4, "disagree": 0}, "on_each_pair's_order": {"agree": 4, "disagree": 0, "too_close_to_tell": 2}, "mean_difference": 5.15, "mean_absolute_difference_as_percent_of_the_mean_size": 9.9, "mean_absolute_difference_in_changes_between_members_as_percent_of_their_mean_size": 11.6}, "r²SCAN-D4 against ωB97M-V": {"on_each_member's_sign": {"agree": 4, "disagree": 0}, "on_each_pair's_order": {"agree": 4, "disagree": 0, "too_close_to_tell": 2}, "mean_difference": -6.57, "mean_absolute_difference_as_percent_of_the_mean_size": 12.6, "mean_absolute_difference_in_changes_between_members_as_percent_of_their_mean_size": 16.9}, "LC-ωPBE-D3(BJ) against ωB97M-V": {"on_each_member's_sign": {"agree": 4, "disagree": 0}, "on_each_pair's_order": {"agree": 4, "disagree": 0, "too_close_to_tell": 2}, "mean_difference": 11.1, "mean_absolute_difference_as_percent_of_the_mean_size": 21.3, "mean_absolute_difference_in_changes_between_members_as_percent_of_their_mean_size": 13.5}, "ωB97M-V in C-PCM against ωB97M-V": {"on_each_member's_sign": {"agree": 4, "disagree": 0}, "on_each_pair's_order": {"agree": 4, "disagree": 0, "too_close_to_tell": 2}, "mean_difference": -4.55, "mean_absolute_difference_as_percent_of_the_mean_size": 8.7, "mean_absolute_difference_in_changes_between_members_as_percent_of_their_mean_size": 19.8}}}, {"quantity": "the path's highest free energy above the separate reactants at 25 °C, in kJ/mol", "methods_and_checks": ["Each cluster is a free molecule, whose name gives the bond that breaks after a dash, or as atoms 1 and 2 of its SMILES, and one step's rate isn't a film's etch rate. The functionals' values are def2-TZVPD single points by PySCF 2.15.1, in SMD water unless another continuum is named, on B3LYP-D4's structures, which a learned potential proposed, and with B3LYP-D4's vibrations. Any CCSD(T) is Psi4 1.11's DLPNO, with MP2's correction to the basis limit and ωB97M-V's solvation. The separate reactants are the cluster alone, and the etchant with its waters, each at 1 mol/L but for water, which is pure. Every method's barrier is along the path whose top is the lowest found by ωB97M-V, though it may start from a minimum beside that path, and every method's highest free energy is on that same path, which needn't be the lowest by the other methods. These calculations missed their check against measurements. ωB97M-V's barriers are 13 kJ/mol (17%) off on average for molecules in water, and order 49 of 53 clearly different pairs rightly, but its differences are about as far off as the measured ones are large. Against films' etch rates it's 27 kJ/mol (30%) off for Si, Ge and their compounds, and 44 (54%) too low for metals' oxides. It orders only 24 of 35 clear pairs of films rightly, and wrongly makes nitride faster than silica in dilute HF, and Ge slower than Si in H₂O₂."], "members": [{"member": "Si(OH)–O at a corner of the cage Si₄O₆, whose other corners bear H", "ωB97M-V": 31.3, "PBE0-D3(BJ)": 38.1, "r²SCAN-D4": 27.8, "LC-ωPBE-D3(BJ)": 39.9, "ωB97M-V in C-PCM": 30.0}, {"member": "Si(OH)–O at a corner of the prism Si₆O₉, on the edge between its two triangles, whose other corners bear H", "ωB97M-V": 59.0, "PBE0-D3(BJ)": 63.4, "r²SCAN-D4": 51.1, "LC-ωPBE-D3(BJ)": 71.7, "ωB97M-V in C-PCM": 52.6}, {"member": "Si(OH)–O at a bridgehead of the cage Si(OSiH₂O)₃SiH", "ωB97M-V": 55.8, "PBE0-D3(BJ)": 59.4, "r²SCAN-D4": 47.4, "LC-ωPBE-D3(BJ)": 67.6, "ωB97M-V in C-PCM": 49.1}, {"member": "Si(OH)–O at a corner of the cube Si₈O₁₂, whose other corners bear H", "ωB97M-V": 61.9, "PBE0-D3(BJ)": 67.7, "r²SCAN-D4": 55.4, "LC-ωPBE-D3(BJ)": 73.2, "ωB97M-V in C-PCM": 58.1}], "agreement": {"margin": 4.0, "all methods": {"on_each_member's_sign": {"agree": 4, "disagree": 0}, "on_each_pair's_order": {"agree": 4, "disagree": 0, "too_close_to_tell": 2}}, "PBE0-D3(BJ) against ωB97M-V": {"on_each_member's_sign": {"agree": 4, "disagree": 0}, "on_each_pair's_order": {"agree": 4, "disagree": 0, "too_close_to_tell": 2}, "mean_difference": 5.15, "mean_absolute_difference_as_percent_of_the_mean_size": 9.9, "mean_absolute_difference_in_changes_between_members_as_percent_of_their_mean_size": 11.6}, "r²SCAN-D4 against ωB97M-V": {"on_each_member's_sign": {"agree": 4, "disagree": 0}, "on_each_pair's_order": {"agree": 4, "disagree": 0, "too_close_to_tell": 2}, "mean_difference": -6.57, "mean_absolute_difference_as_percent_of_the_mean_size": 12.6, "mean_absolute_difference_in_changes_between_members_as_percent_of_their_mean_size": 16.9}, "LC-ωPBE-D3(BJ) against ωB97M-V": {"on_each_member's_sign": {"agree": 4, "disagree": 0}, "on_each_pair's_order": {"agree": 4, "disagree": 0, "too_close_to_tell": 2}, "mean_difference": 11.1, "mean_absolute_difference_as_percent_of_the_mean_size": 21.3, "mean_absolute_difference_in_changes_between_members_as_percent_of_their_mean_size": 13.5}, "ωB97M-V in C-PCM against ωB97M-V": {"on_each_member's_sign": {"agree": 4, "disagree": 0}, "on_each_pair's_order": {"agree": 4, "disagree": 0, "too_close_to_tell": 2}, "mean_difference": -4.55, "mean_absolute_difference_as_percent_of_the_mean_size": 8.7, "mean_absolute_difference_in_changes_between_members_as_percent_of_their_mean_size": 19.8}}}]}